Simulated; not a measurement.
{"series": "Diffusion of Sc along interfaces of Ir (fcc)", "what_changes": "the liner or cap", "about": "These values are gathered from the members' own records, and the series may have further members that aren't given here. A pair of members is compared in the methods that have both. The methods disagree on it if two put it in opposite orders, each by more than any stated margin, and it's otherwise too close to tell if one is within that margin. Signs are counted likewise. A percentage is null where the mean size is within the margin. Agreement between methods doesn't show that they're right.", "quantities": [{"quantity": "activation energy in the easiest direction, in eV", "methods_and_checks": ["r²SCAN forms and saddles in the DFT code, from a learned potential's search, with the other methods as single points on those structures, scaled to their own lattices. They're at 0 K, with one defect in a small periodic cell. Each activation energy counts from the lowest state in its own cell, so an interface that binds the mover can have a higher one than the crystal and still carry more. H, B, C, N and O were made to travel only as interstitials. Guests weren't tried inside the liner or cap. This sort missed its lab check, of activation energies along wires' interfaces. Differences between liners or caps were off by 0.39 eV, or 128% of their measured size. Real liners and caps are often amorphous, and ours are crystals."], "members": [{"member": "coincidence interface of Ir(111) with O-terminated α-quartz SiO2(0001)", "note": "For Sc in place of Ir, with one Ir vacancy, at the interface: in its lowest form the two sides have sheared by 0.4 Å, which one defect couldn't do to a wide interface, so its energy depends on the cell's coverage. For Sc as an interstitial, or on a site beside an interstitial Ir atom, at the interface: the host can rebuild around it into a structure that is 0.49 eV lower in r²SCAN, at the relaxations' settings. That was set aside, so its forms here are only metastable, and a route through rebuilt ones might have a lower top. For Sc as an interstitial, or on a site beside an interstitial Ir atom, at the interface: it probably lies lower just beyond the searched zone, so it may not stay at the interface. For Sc as an interstitial, or on a site beside an interstitial Ir atom, at the interface: its highest hop along [-101] moves 4 atoms at once, by 7.6 Å in all, in a cell only 9.8 Å wide, so its barrier may depend on that width.", "r²SCAN": 2.01, "PBEsol": 1.95, "RPBE": 2.16}, {"member": "coincidence interface of Ir(111) with Ti-terminated TiN(111)", "note": "For Sc in place of Ir, with one Ir vacancy, at the interface: the host can rebuild around it into a structure that is 0.70 eV lower in r²SCAN, at the relaxations' settings. That was set aside, so its forms here are only metastable, and a route through rebuilt ones might have a lower top.", "r²SCAN": 3.65, "PBEsol": 4.02, "RPBE": 3.42}], "agreement": {"margin": 0.05, "all methods": {"on_each_member's_sign": {"agree": 2, "disagree": 0}, "on_each_pair's_order": {"agree": 1, "disagree": 0}}, "PBEsol against r²SCAN": {"on_each_member's_sign": {"agree": 2, "disagree": 0}, "on_each_pair's_order": {"agree": 1, "disagree": 0}, "mean_difference": 0.155, "mean_absolute_difference_as_percent_of_the_mean_size": 7.6, "mean_absolute_difference_in_changes_between_members_as_percent_of_their_mean_size": 26.2}, "RPBE against r²SCAN": {"on_each_member's_sign": {"agree": 2, "disagree": 0}, "on_each_pair's_order": {"agree": 1, "disagree": 0}, "mean_difference": -0.04, "mean_absolute_difference_as_percent_of_the_mean_size": 6.7, "mean_absolute_difference_in_changes_between_members_as_percent_of_their_mean_size": 23.2}}}, {"quantity": "segregation energy of the lowest state, in eV (negative where it's bound)", "methods_and_checks": ["r²SCAN forms and saddles in the DFT code, from a learned potential's search, with the other methods as single points on those structures, scaled to their own lattices. They're at 0 K, with one defect in a small periodic cell. Each activation energy counts from the lowest state in its own cell, so an interface that binds the mover can have a higher one than the crystal and still carry more. H, B, C, N and O were made to travel only as interstitials. Guests weren't tried inside the liner or cap. This sort missed its lab check, of activation energies along wires' interfaces. Differences between liners or caps were off by 0.39 eV, or 128% of their measured size. Real liners and caps are often amorphous, and ours are crystals."], "members": [{"member": "coincidence interface of Ir(111) with O-terminated α-quartz SiO2(0001)", "note": "For Sc in place of Ir, with one Ir vacancy, at the interface: in its lowest form the two sides have sheared by 0.4 Å, which one defect couldn't do to a wide interface, so its energy depends on the cell's coverage. For Sc as an interstitial, or on a site beside an interstitial Ir atom, at the interface: the host can rebuild around it into a structure that is 0.49 eV lower in r²SCAN, at the relaxations' settings. That was set aside, so its forms here are only metastable, and a route through rebuilt ones might have a lower top. For Sc as an interstitial, or on a site beside an interstitial Ir atom, at the interface: it probably lies lower just beyond the searched zone, so it may not stay at the interface. For Sc as an interstitial, or on a site beside an interstitial Ir atom, at the interface: its highest hop along [-101] moves 4 atoms at once, by 7.6 Å in all, in a cell only 9.8 Å wide, so its barrier may depend on that width.", "r²SCAN": -3.88, "PBEsol": -3.62, "RPBE": -3.62}, {"member": "coincidence interface of Ir(111) with Ti-terminated TiN(111)", "note": "For Sc in place of Ir, with one Ir vacancy, at the interface: the host can rebuild around it into a structure that is 0.70 eV lower in r²SCAN, at the relaxations' settings. That was set aside, so its forms here are only metastable, and a route through rebuilt ones might have a lower top.", "r²SCAN": -0.01, "PBEsol": -0.04, "RPBE": -0.03}], "agreement": {"margin": 0.05, "all methods": {"on_each_member's_sign": {"agree": 1, "disagree": 0, "too_close_to_tell": 1}, "on_each_pair's_order": {"agree": 1, "disagree": 0}}, "PBEsol against r²SCAN": {"on_each_member's_sign": {"agree": 1, "disagree": 0, "too_close_to_tell": 1}, "on_each_pair's_order": {"agree": 1, "disagree": 0}, "mean_difference": 0.115, "mean_absolute_difference_as_percent_of_the_mean_size": 7.5, "mean_absolute_difference_in_changes_between_members_as_percent_of_their_mean_size": 7.5}, "RPBE against r²SCAN": {"on_each_member's_sign": {"agree": 1, "disagree": 0, "too_close_to_tell": 1}, "on_each_pair's_order": {"agree": 1, "disagree": 0}, "mean_difference": 0.12, "mean_absolute_difference_as_percent_of_the_mean_size": 7.2, "mean_absolute_difference_in_changes_between_members_as_percent_of_their_mean_size": 7.2}}}, {"quantity": "activation energy in the easiest direction less the perfect crystal's, in eV", "methods_and_checks": ["r²SCAN forms and saddles in the DFT code, from a learned potential's search, with the other methods as single points on those structures, scaled to their own lattices. They're at 0 K, with one defect in a small periodic cell. Each activation energy counts from the lowest state in its own cell, so an interface that binds the mover can have a higher one than the crystal and still carry more. H, B, C, N and O were made to travel only as interstitials. Guests weren't tried inside the liner or cap. This sort missed its lab check, of activation energies along wires' interfaces. Differences between liners or caps were off by 0.39 eV, or 128% of their measured size. Real liners and caps are often amorphous, and ours are crystals."], "members": [{"member": "coincidence interface of Ir(111) with O-terminated α-quartz SiO2(0001)", "note": "For Sc in place of Ir, with one Ir vacancy, at the interface: in its lowest form the two sides have sheared by 0.4 Å, which one defect couldn't do to a wide interface, so its energy depends on the cell's coverage. For Sc as an interstitial, or on a site beside an interstitial Ir atom, at the interface: the host can rebuild around it into a structure that is 0.49 eV lower in r²SCAN, at the relaxations' settings. That was set aside, so its forms here are only metastable, and a route through rebuilt ones might have a lower top. For Sc as an interstitial, or on a site beside an interstitial Ir atom, at the interface: it probably lies lower just beyond the searched zone, so it may not stay at the interface. For Sc as an interstitial, or on a site beside an interstitial Ir atom, at the interface: its highest hop along [-101] moves 4 atoms at once, by 7.6 Å in all, in a cell only 9.8 Å wide, so its barrier may depend on that width.", "r²SCAN": -2.18, "PBEsol": -2.59, "RPBE": -1.75}, {"member": "coincidence interface of Ir(111) with Ti-terminated TiN(111)", "note": "For Sc in place of Ir, with one Ir vacancy, at the interface: the host can rebuild around it into a structure that is 0.70 eV lower in r²SCAN, at the relaxations' settings. That was set aside, so its forms here are only metastable, and a route through rebuilt ones might have a lower top.", "r²SCAN": -0.53, "PBEsol": -0.52, "RPBE": -0.49}], "agreement": {"margin": 0.05, "all methods": {"on_each_member's_sign": {"agree": 2, "disagree": 0}, "on_each_pair's_order": {"agree": 1, "disagree": 0}}, "PBEsol against r²SCAN": {"on_each_member's_sign": {"agree": 2, "disagree": 0}, "on_each_pair's_order": {"agree": 1, "disagree": 0}, "mean_difference": -0.2, "mean_absolute_difference_as_percent_of_the_mean_size": 15.5, "mean_absolute_difference_in_changes_between_members_as_percent_of_their_mean_size": 25.5}, "RPBE against r²SCAN": {"on_each_member's_sign": {"agree": 2, "disagree": 0}, "on_each_pair's_order": {"agree": 1, "disagree": 0}, "mean_difference": 0.235, "mean_absolute_difference_as_percent_of_the_mean_size": 17.3, "mean_absolute_difference_in_changes_between_members_as_percent_of_their_mean_size": 23.6}}}, {"quantity": "activation energy of that mover's dilute flux in the easiest direction less the perfect crystal's, in eV (with the segregation energy counted)", "methods_and_checks": ["r²SCAN forms and saddles in the DFT code, from a learned potential's search, with the other methods as single points on those structures, scaled to their own lattices. They're at 0 K, with one defect in a small periodic cell. Each activation energy counts from the lowest state in its own cell, so an interface that binds the mover can have a higher one than the crystal and still carry more. H, B, C, N and O were made to travel only as interstitials. Guests weren't tried inside the liner or cap. This sort missed its lab check, of activation energies along wires' interfaces. Differences between liners or caps were off by 0.39 eV, or 128% of their measured size. Real liners and caps are often amorphous, and ours are crystals."], "members": [{"member": "coincidence interface of Ir(111) with O-terminated α-quartz SiO2(0001)", "note": "For Sc in place of Ir, with one Ir vacancy, at the interface: in its lowest form the two sides have sheared by 0.4 Å, which one defect couldn't do to a wide interface, so its energy depends on the cell's coverage. For Sc as an interstitial, or on a site beside an interstitial Ir atom, at the interface: the host can rebuild around it into a structure that is 0.49 eV lower in r²SCAN, at the relaxations' settings. That was set aside, so its forms here are only metastable, and a route through rebuilt ones might have a lower top. For Sc as an interstitial, or on a site beside an interstitial Ir atom, at the interface: it probably lies lower just beyond the searched zone, so it may not stay at the interface. For Sc as an interstitial, or on a site beside an interstitial Ir atom, at the interface: its highest hop along [-101] moves 4 atoms at once, by 7.6 Å in all, in a cell only 9.8 Å wide, so its barrier may depend on that width.", "r²SCAN": -6.06, "PBEsol": -6.21, "RPBE": -5.37}, {"member": "coincidence interface of Ir(111) with Ti-terminated TiN(111)", "note": "For Sc in place of Ir, with one Ir vacancy, at the interface: the host can rebuild around it into a structure that is 0.70 eV lower in r²SCAN, at the relaxations' settings. That was set aside, so its forms here are only metastable, and a route through rebuilt ones might have a lower top.", "r²SCAN": -0.54, "PBEsol": -0.56, "RPBE": -0.52}], "agreement": {"margin": 0.05, "all methods": {"on_each_member's_sign": {"agree": 2, "disagree": 0}, "on_each_pair's_order": {"agree": 1, "disagree": 0}}, "PBEsol against r²SCAN": {"on_each_member's_sign": {"agree": 2, "disagree": 0}, "on_each_pair's_order": {"agree": 1, "disagree": 0}, "mean_difference": -0.085, "mean_absolute_difference_as_percent_of_the_mean_size": 2.6, "mean_absolute_difference_in_changes_between_members_as_percent_of_their_mean_size": 2.4}, "RPBE against r²SCAN": {"on_each_member's_sign": {"agree": 2, "disagree": 0}, "on_each_pair's_order": {"agree": 1, "disagree": 0}, "mean_difference": 0.355, "mean_absolute_difference_as_percent_of_the_mean_size": 10.8, "mean_absolute_difference_in_changes_between_members_as_percent_of_their_mean_size": 12.1}}}]}